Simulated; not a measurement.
{"series": "On β-ZrF₄(100) with one added ZrF₄ unit, one Zr atom takes one PMe₃ after another", "what_changes": "their number", "about": "These values are gathered from the members' own records, and the series may have further members that aren't given here. A pair of members is compared in the methods that have both. The methods disagree on it if two put it in opposite orders, each by more than any stated margin, and it's otherwise too close to tell if one is within that margin. Signs are counted likewise. A percentage is null where the mean size is within the margin. Agreement between methods doesn't show that they're right.", "quantities": [{"quantity": "the energy to take up the last ligand, in eV", "methods_and_checks": ["A model of a step in thermal atomic layer etching. Materials and reagents are varied systematically, so this pair needn't be a known or workable etch. Each value is the energy of its equation's right side less the left, so a large positive one is a very unfavourable step. What isn't in square brackets is a gas. Each gas is the one written molecule, though some would condense or form dimers, as those of Al and Ga do strongly. Plane-wave PAW DFT, with no zero-point terms. Learned potentials proposed the structures, r²SCAN+rVV10 converged them, and any other method is a single point on those. RPBE has no dispersion term, so can put a state that dispersion binds, as it does a large adsorbed molecule, far too high. This sort of step hasn't been checked against measurements on surfaces. With two or more ligands on the atom, one search alone can miss a far lower form. "], "members": [{"member": "1", "note": "[surface] + PMe₃ → [Zr with 1 PMe₃]. It starts from a rebuilt surface, 0.06 eV below the prepared one in r²SCAN+rVV10, in which the Zr atom has 6 F as neighbours. HSE06-D3(BJ), rev-vdW-DF2 and above all RPBE put the prepared surface below the rebuilt one, which shifts their values wherever only one side is rebuilt. PMe₃ is trimethylphosphine. By a learned potential, the surface with 1 PMe₃ on its Zr atom is metastable by about 1.6 eV.", "r²SCAN+rVV10": -1.43, "HSE06-D3(BJ)": -1.62, "rev-vdW-DF2": -1.42, "ωB97M-V": -1.32}, {"member": "2", "note": "[Zr with 1 PMe₃] + PMe₃ → [Zr with 2 PMe₃]. It starts from a rebuilt surface, 0.06 eV below the prepared one in r²SCAN+rVV10, in which the Zr atom has 6 F as neighbours. HSE06-D3(BJ), rev-vdW-DF2 and above all RPBE put the prepared surface below the rebuilt one, which shifts their values wherever only one side is rebuilt. With 2 PMe₃, 1 of the surface's own F has gone to a new site, and that state's energy includes this, on which the methods can differ much. PMe₃ is trimethylphosphine. By a learned potential, the surface with 1 PMe₃ on its Zr atom is metastable by about 1.6 eV.", "r²SCAN+rVV10": -1.16, "HSE06-D3(BJ)": -1.24, "rev-vdW-DF2": -1.08, "RPBE": -0.39, "ωB97M-V": -1.13}]}, {"quantity": "the energy for the atom to leave with its ligands, in eV", "methods_and_checks": ["A model of a step in thermal atomic layer etching. Materials and reagents are varied systematically, so this pair needn't be a known or workable etch. Each value is the energy of its equation's right side less the left, so a large positive one is a very unfavourable step. What isn't in square brackets is a gas. Each gas is the one written molecule, though some would condense or form dimers, as those of Al and Ga do strongly. Plane-wave PAW DFT, with no zero-point terms. Learned potentials proposed the structures, r²SCAN+rVV10 converged them, and any other method is a single point on those. RPBE has no dispersion term, so can put a state that dispersion binds, as it does a large adsorbed molecule, far too high. This sort of step hasn't been checked against measurements on surfaces. With two or more ligands on the atom, one search alone can miss a far lower form. "], "members": [{"member": "1", "note": "[Zr with 1 PMe₃] → [vacancy] + ZrF₄(PMe₃). It starts from a rebuilt surface, 0.06 eV below the prepared one in r²SCAN+rVV10, in which the Zr atom has 6 F as neighbours. HSE06-D3(BJ), rev-vdW-DF2 and above all RPBE put the prepared surface below the rebuilt one, which shifts their values wherever only one side is rebuilt. By a learned potential, the surface with 1 PMe₃ on its Zr atom is metastable by about 1.6 eV.", "r²SCAN+rVV10": 2.62, "HSE06-D3(BJ)": 2.25, "rev-vdW-DF2": 1.85, "RPBE": -0.12, "ωB97M-V": 2.58}, {"member": "2", "note": "[Zr with 2 PMe₃] → [vacancy] + ZrF₄(PMe₃)₂. It starts from a rebuilt surface, 0.06 eV below the prepared one in r²SCAN+rVV10, in which the Zr atom has 6 F as neighbours. HSE06-D3(BJ), rev-vdW-DF2 and above all RPBE put the prepared surface below the rebuilt one, which shifts their values wherever only one side is rebuilt. With 2 PMe₃, 1 of the surface's own F has gone to a new site, and that state's energy includes this, on which the methods can differ much. By a learned potential, the surface with 2 PMe₃ on its Zr atom is metastable by about 1.0 eV.", "r²SCAN+rVV10": 3.04, "HSE06-D3(BJ)": 2.77, "rev-vdW-DF2": 2.31, "RPBE": 0.14, "ωB97M-V": 3.0}], "agreement": {"margin": 0.03, "all methods but RPBE": {"on_each_member's_sign": {"agree": 2, "disagree": 0}, "on_each_pair's_order": {"agree": 1, "disagree": 0}}, "all methods": {"on_each_member's_sign": {"agree": 1, "disagree": 1}, "on_each_pair's_order": {"agree": 1, "disagree": 0}}, "HSE06-D3(BJ) against r²SCAN+rVV10": {"on_each_member's_sign": {"agree": 2, "disagree": 0}, "on_each_pair's_order": {"agree": 1, "disagree": 0}, "mean_difference": -0.32, "mean_absolute_difference_as_percent_of_the_mean_size": 11.3, "mean_absolute_difference_in_changes_between_members_as_percent_of_their_mean_size": 23.8}, "rev-vdW-DF2 against r²SCAN+rVV10": {"on_each_member's_sign": {"agree": 2, "disagree": 0}, "on_each_pair's_order": {"agree": 1, "disagree": 0}, "mean_difference": -0.75, "mean_absolute_difference_as_percent_of_the_mean_size": 26.5, "mean_absolute_difference_in_changes_between_members_as_percent_of_their_mean_size": 9.5}, "ωB97M-V against r²SCAN+rVV10": {"on_each_member's_sign": {"agree": 2, "disagree": 0}, "on_each_pair's_order": {"agree": 1, "disagree": 0}, "mean_difference": -0.04, "mean_absolute_difference_as_percent_of_the_mean_size": 1.4, "mean_absolute_difference_in_changes_between_members_as_percent_of_their_mean_size": 0.0}, "RPBE against r²SCAN+rVV10": {"on_each_member's_sign": {"agree": 1, "disagree": 1}, "on_each_pair's_order": {"agree": 1, "disagree": 0}, "mean_difference": -2.82, "mean_absolute_difference_as_percent_of_the_mean_size": 99.6, "mean_absolute_difference_in_changes_between_members_as_percent_of_their_mean_size": 38.1}}}, {"quantity": "the energy of the whole removal from this site, in eV", "methods_and_checks": ["A model of a step in thermal atomic layer etching. Materials and reagents are varied systematically, so this pair needn't be a known or workable etch. Each value is the energy of its equation's right side less the left, so a large positive one is a very unfavourable step. What isn't in square brackets is a gas. Each gas is the one written molecule, though some would condense or form dimers, as those of Al and Ga do strongly. Plane-wave PAW DFT, with no zero-point terms. Learned potentials proposed the structures, r²SCAN+rVV10 converged them, and any other method is a single point on those. RPBE has no dispersion term, so can put a state that dispersion binds, as it does a large adsorbed molecule, far too high. This sort of step hasn't been checked against measurements on surfaces. With two or more ligands on the atom, one search alone can miss a far lower form. "], "members": [{"member": "1", "note": "[surface] + PMe₃ → [vacancy] + ZrF₄(PMe₃). It starts from a rebuilt surface, 0.06 eV below the prepared one in r²SCAN+rVV10, in which the Zr atom has 6 F as neighbours. HSE06-D3(BJ), rev-vdW-DF2 and above all RPBE put the prepared surface below the rebuilt one, which shifts their values wherever only one side is rebuilt.", "r²SCAN+rVV10": 1.18, "ωB97M-V": 1.26}, {"member": "2", "note": "[surface] + 2 PMe₃ → [vacancy] + ZrF₄(PMe₃)₂. It starts from a rebuilt surface, 0.06 eV below the prepared one in r²SCAN+rVV10, in which the Zr atom has 6 F as neighbours. HSE06-D3(BJ), rev-vdW-DF2 and above all RPBE put the prepared surface below the rebuilt one, which shifts their values wherever only one side is rebuilt.", "r²SCAN+rVV10": 0.44, "HSE06-D3(BJ)": -0.09, "rev-vdW-DF2": -0.2, "ωB97M-V": 0.55}]}, {"quantity": "the energy of the whole removal from the bulk crystal, in eV", "methods_and_checks": ["A model of a step in thermal atomic layer etching. Materials and reagents are varied systematically, so this pair needn't be a known or workable etch. Each value is the energy of its equation's right side less the left, so a large positive one is a very unfavourable step. What isn't in square brackets is a gas. Each gas is the one written molecule, though some would condense or form dimers, as those of Al and Ga do strongly. Plane-wave PAW DFT, with no zero-point terms. Learned potentials proposed the structures, r²SCAN+rVV10 converged them, and any other method is a single point on those. RPBE has no dispersion term, so can put a state that dispersion binds, as it does a large adsorbed molecule, far too high. This sort of step hasn't been checked against measurements on surfaces. With two or more ligands on the atom, one search alone can miss a far lower form. "], "members": [{"member": "1", "note": "[Zr's share of the crystal] + PMe₃ → ZrF₄(PMe₃).", "r²SCAN+rVV10": 1.67, "HSE06-D3(BJ)": 1.38, "rev-vdW-DF2": 1.1, "RPBE": -0.14, "ωB97M-V": 1.76}, {"member": "2", "note": "[Zr's share of the crystal] + 2 PMe₃ → ZrF₄(PMe₃)₂.", "r²SCAN+rVV10": 0.93, "HSE06-D3(BJ)": 0.66, "rev-vdW-DF2": 0.48, "RPBE": -0.28, "ωB97M-V": 1.05}], "agreement": {"margin": 0.03, "all methods but RPBE": {"on_each_member's_sign": {"agree": 2, "disagree": 0}, "on_each_pair's_order": {"agree": 1, "disagree": 0}}, "all methods": {"on_each_member's_sign": {"agree": 0, "disagree": 2}, "on_each_pair's_order": {"agree": 1, "disagree": 0}}, "HSE06-D3(BJ) against r²SCAN+rVV10": {"on_each_member's_sign": {"agree": 2, "disagree": 0}, "on_each_pair's_order": {"agree": 1, "disagree": 0}, "mean_difference": -0.28, "mean_absolute_difference_as_percent_of_the_mean_size": 21.5, "mean_absolute_difference_in_changes_between_members_as_percent_of_their_mean_size": 2.7}, "rev-vdW-DF2 against r²SCAN+rVV10": {"on_each_member's_sign": {"agree": 2, "disagree": 0}, "on_each_pair's_order": {"agree": 1, "disagree": 0}, "mean_difference": -0.51, "mean_absolute_difference_as_percent_of_the_mean_size": 39.2, "mean_absolute_difference_in_changes_between_members_as_percent_of_their_mean_size": 16.2}, "ωB97M-V against r²SCAN+rVV10": {"on_each_member's_sign": {"agree": 2, "disagree": 0}, "on_each_pair's_order": {"agree": 1, "disagree": 0}, "mean_difference": 0.105, "mean_absolute_difference_as_percent_of_the_mean_size": 8.1, "mean_absolute_difference_in_changes_between_members_as_percent_of_their_mean_size": 4.1}, "RPBE against r²SCAN+rVV10": {"on_each_member's_sign": {"agree": 0, "disagree": 2}, "on_each_pair's_order": {"agree": 1, "disagree": 0}, "mean_difference": -1.51, "mean_absolute_difference_as_percent_of_the_mean_size": 116.2, "mean_absolute_difference_in_changes_between_members_as_percent_of_their_mean_size": 81.1}}}]}